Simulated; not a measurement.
{"formula": "Fr2MnTe2", "space_group": "Ibam", "property": "magnetic ground state among collinear orders", "method": {"name": "r²SCAN+rVV10", "program": "dft", "known_error": "On insulators without a U in our tests, it told rightly whether a magnet has a net moment or is an antiferromagnet in 124 of 135, missed measured ordered moments by 0.4 μB on average, and gave an order to 9 of 22 that really have none."}, "notes": ["The moments are spins alone, and a site's is that within a sphere whose radius is about 0.4 of its atom's shortest bond.", "The values with spin–orbit coupling rest on a further run, with no atom moved and the spins started along c. All the others leave it out.", "Nearly all the compounds of Fr from which the hull is built are copies of like elements' compounds, so a missing competing phase is likelier than usual.", "Without a U, the gap in r²SCAN+rVV10 of a compound with moments on an open d shell can be several times too narrow.", "With spin–orbit coupling a gap in r²SCAN+rVV10 is usually too narrow, so it needn't be nearer the real one than the gap without."], "caution": "Some of these results are doubtful; see the notes after them.", "values": {"magnetic_order": "antiferromagnetic", "kind_of_order_is_decided_in_this_method": true, "net_moment_μB_per_formula_unit": 0.0, "site_moments_μB": {"Mn": [4.33, -4.33]}, "with_spin_orbit": {"sizes_of_spin_moments_μB": {"Mn": 4.33}}, "without_it_on_the_same_k_points": {"sizes_of_spin_moments_μB": {"Mn": 4.33}}, "list_of_orders": [{"order": "spins opposed in all of the Mn–Mn pairs at 3.62 Å, none at 8.00 Å and none at 8.72 Å", "energy_meV_per_magnetic_atom": -84}, {"order": "the ground state's order (spins opposed in all of the Mn–Mn pairs at 3.62 Å, none at 8.00 Å and all at 8.72 Å)", "energy_meV_per_magnetic_atom": -84}, {"order": "spins opposed in all of the Mn–Mn pairs at 3.62 Å, all at 8.00 Å and half at 8.72 Å", "energy_meV_per_magnetic_atom": -84}, {"order": "spins opposed in half of the Mn–Mn pairs at 3.62 Å, none at 8.00 Å and half at 8.72 Å", "energy_meV_per_magnetic_atom": -44}, {"order": "parallel spins", "energy_meV_per_magnetic_atom": 0}]}, "structure": {"cell": {"a": 8.026, "b": 15.49, "c": 7.142}, "sites": [["Fr", "8j", 0.1666, 0.3527, 0], ["Mn", "4a", 0, 0, 0.25], ["Te", "8j", 0.1796, 0.0983, 0]], "relaxed_in": "r²SCAN+rVV10", "starting_structure": "a guess, made by putting other elements into another crystal's structure, with its cell estimated from like compounds, by learned potentials and a fit to DFT's volumes"}, "ground_state": {"method": "r²SCAN+rVV10", "program": "dft", "energy_above_hull_meV_per_atom": 0}, "notes_on_the_results": {"notes": ["By their coarse meshes of k-points, the list's energies can be several meV off.", "Spins are opposed in all of the Mn–Mn pairs at 3.57 Å. The spins form alternating (011) layers, 3.2 Å apart.", "This is the lowest state found from eight collinear starts. The list's distances and energies, per Mn, are from rougher runs with fewer k-points, on the structure relaxed from parallel spins. With the two compared states relaxed and with the full k-points, this state lies 89 meV per Mn below parallel spins. The order that is lowest in the list has no final run to set against this one, so the pattern of the opposed spins is in doubt. The list leaves out further states, from −44 up."]}}